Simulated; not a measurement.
{"material": "Pnma NiSi(001) on P6₃/mmc CaIn₂P₂(0001)", "family": "metals on semiconductors and insulators", "design": {"substrate": "CaIn2P2", "film": "NiSi", "fit": 1}, "method": "One abrupt interface between two stoichiometric slabs in vacuum, at 0 K, with the film strained to the substrate. Indices are on the axes of each space group's standard setting. Each crystal was relaxed beforehand in r²SCAN+rVV10 in VASP. The learned potential PET-MAD ranked its faces and endings, and with D3 chose the arrangement, and but for magnetic metals and some other magnets set the film's thinning and inner displacements and each slab's far face, which DFT holds as they are. r²SCAN+rVV10 in our DFT code (PAW, 480 eV, dipole correction) relaxed up to 6 Å on each side of the interface, and the same atoms of each slab alone, for up to three pairs of endings. The values are those of the pair with the highest work of separation less the cost of its two cuts, which is the potential's less what the bare slabs gain in DFT. Band edges are those of the unstrained bulk crystals in HSE06, plus any spin–orbit shift from r²SCAN in VASP, lined up by the atoms' potentials in each slab's middle, and followed to the interface along any field there.", "check_against_measurements": {"summary": "The barriers were compared with published measurements on 249 pairs, whatever face was measured and with a pair's two barriers related by its measured gap, and were 0.45 eV off for electrons and 0.53 for holes (root mean square), with the largest misses on wide gaps. Their differences between two substrates under one metal beat predicting none, though for electrons only narrowly without the gaps of over 5 eV, but those between two metals on one substrate didn't: they were 0.44 eV off against 0.38, though 70% of those measured at 0.2 eV or more had the right sign. The works were compared with those of 62 pairs, mostly from liquid drops on ceramics or glass and then raised by 28% (the median by which the solid metals' calculated surface energies exceed their liquids' measured surface tensions), and were 0.76 J/m² too high on average, most of all on nitrides, SiC and diamond, and their differences were worse than predicting none (1.04 against 0.54 J/m²). The dipole is unchecked. Where two metals' barriers were calculated to differ by 0.65 eV or more, the measured difference was typically a third of that, so a ranking of metals is the calculation's, and may not hold in real contacts. The 25 electron barriers that were calculated at 0.6 eV or less, with 1.5 eV or more for holes, were 0.5 eV too low on average. About a fifth of the library was added after this comparison: most of its magnets, ordered alloys and semimetals, every crystal of over 24 atoms, and those with Pr, Nd or a noble gas. Eleven electron barriers with those metals, seven of them Cr's, were then 0.77 eV off, or 0.43 without Cr on BN, which was 2.2 eV too low. Three more were stopped unfinished.", "properties": {"electron barrier": {"bar": "missed, with an error in a change of substrate of 0.63 eV, against a bar of 0.40 and 1.31 for predicting no change", "least_change_taken_as_resolved": "0.65 eV"}, "hole barrier": {"bar": "missed, with an error in a change of substrate of 0.80 eV, against a bar of 0.40 and 1.71 for predicting no change", "least_change_taken_as_resolved": "0.8 eV"}}, "failed": {"a barrier's change between two metals on one substrate": "an error of 0.44 eV, against a bar of 0.40 and 0.38 for predicting no change", "work of separation": "an error in a change of 1.04 J/m², against a bar of 0.45 and 0.54 for predicting no change"}}, "known_limit": "Against measurements of liquid metals on crystals with a gap, this method's works of separation did worse than predicting no change. They are those of ideal, clean faces, and can be many times the measured ones, above all on diamond, SiC and nitrides.", "warnings": ["Nothing tests how far the two crystals would react in time, or whether this interface could be grown. Other faces, endings or oxygen contents can give very different values."], "caution": "Some of these results are doubtful; see the notes after them.", "substrate": {"formula": "CaIn2P2", "space_group": "P6_3/mmc", "lattice_lengths_A": [4.036, 4.036, 17.422], "face": "(0001)", "cells_in_the_ending": 1, "outer_planes_before_relaxing": "In, P at 1.2 Å, Ca at 3.0 Å", "on_the_relaxed_bare_face": "each element's outermost atom lies at a depth of 0.0 Å for In, 1.6 Å for P and 3.6 Å for Ca", "hse06_gap_eV": 1.14, "r2scan_rvv10_gap_without_spin_orbit_coupling_eV": 0.86, "spin_orbit_coupling_included": true, "bare_ionisation_energy_eV": 4.57, "bare_electron_affinity_eV": 3.43}, "film": {"formula": "NiSi", "space_group": "Pnma", "lattice_lengths_A": [5.109, 3.329, 5.567], "face": "(001)", "cells_in_the_ending": 1, "outer_planes_before_relaxing": "Si, Ni at 0.6 Å, Ni at 1.3 Å, Si at 1.9 Å", "on_the_relaxed_bare_face": "each element's outermost atom lies at a depth of 0.0 Å for Si and 0.2 Å for Ni", "note": "The lattice lengths are the unstrained crystal's, and the bare levels the strained film's.", "bare_work_function_eV": 4.29}, "fit": "4 cells of NiSi(001) on 5 of CaIn₂P₂(0001), with [010] along [1-100], in 70.5 Å² and 155 atoms; the film is strained by +5.0% and −1.3% in the plane and −3.5% along its normal", "values": {"electron_barrier_eV": 1.14, "hole_barrier_eV": -0.0, "work_of_separation_J_per_m2": 1.96, "shortest_distance_across_A": 2.54, "interface_dipole_eV": -0.29}, "standard_errors": {"electron_barrier_eV": 0.2, "hole_barrier_eV": 0.2, "interface_dipole_eV": 0.2}, "definitions": {"electron_barrier_eV": "The substrate's conduction edge less the Fermi level.", "hole_barrier_eV": "The Fermi level less the substrate's valence edge.", "work_of_separation_J_per_m2": "The energy to part the interface into two relaxed slabs, with the film still strained.", "shortest_distance_across_A": "The shortest distance between an atom of the substrate and one of the film.", "interface_dipole_eV": "How far joining raises the film's levels against the substrate's, from where a common vacuum level puts them.", "standard_errors": "Rough allowances for tied endings, a field in a slab, charge in r²SCAN's bands or a semimetal's gap on the k-mesh. They aren't statistical, and leave out the method's own error."}, "search": ["the learned potential PET-MAD, with D3's dispersion, relaxed 32 placings, and has a work of separation of 2.00 J/m² for this one", "CaIn₂P₂ ends, before relaxing and in one cell of its face, in In, P at 1.2 Å, Ca at 3.0 Å", "NiSi ends, before relaxing and in one cell of its face, in Si, Ni at 0.6 Å, Ni at 1.3 Å, Si at 1.9 Å"], "other_endings": [], "bonding": "shortest distance across 2.54 Å (Ni–In, the film's atom first); contacts within 1.17 times their covalent radii and 0.7 Å of both atoms' shortest: Ni–In 8.5 per nm² at 2.54–2.83 Å, Si–In 4.3 per nm² at 2.69–2.94 Å", "structure": {"cell_A": [[0.0, 6.99, 0.0], [-10.089, -3.495, 0.0], [0.0, 0.0, 50.4]], "symbols": "In P Ca P In In P Ca P In In P Ca P In In P Ca P In In P Ca P In In P Ca P In In P Ca P In In P Ca P In In P Ca P In In P Ca P In In P Ca P In In P Ca P In In P Ca P In In P Ca P In In P Ca P In Si Ni Ni Si Si Ni Ni Si Si Ni Ni Si Si Ni Ni Si Si Ni Ni Si Si Ni Ni Si Si Ni Ni Si Si Ni Ni Si Si Ni Ni Si Si Ni Ni Si Si Ni Ni Si Si Ni Ni Si Si Ni Ni Si Si Ni Ni Si Si Ni Ni Si Si Ni Ni Si Si Ni Ni Si Si Ni Ni Si Si Ni Ni Si Si Ni Ni Si", "substrate_atoms": 75, "positions_from_the_learned_potential_A": [[-6.05, 1.16, 6.59], [-8.07, 2.33, 7.85], [-8.07, 0.0, 9.57], [-6.05, 1.16, 11.39], [-8.07, 2.33, 12.57], [-8.07, 2.33, 15.35], [-6.05, 1.16, 16.52], [-8.07, -0.0, 18.31], [-8.07, 2.33, 20.1], [-6.05, 1.16, 21.28], [-6.05, 1.16, 24.06], [-8.07, 2.33, 25.24], [-8.08, -0.0, 27.04], [-6.01, 1.12, 28.8], [-8.01, 2.34, 29.9], [-2.02, 1.16, 6.59], [-4.03, 2.33, 7.85], [-4.03, 0.0, 9.57], [-2.02, 1.16, 11.39], [-4.04, 2.33, 12.57], [-4.04, 2.33, 15.35], [-2.02, 1.16, 16.52], [-4.04, -0.0, 18.31], [-4.04, 2.33, 20.1], [-2.02, 1.16, 21.28], [-2.02, 1.16, 24.06], [-4.04, 2.33, 25.24], [-4.03, -0.02, 27.01], [-1.95, 1.13, 28.72], [-3.96, 2.35, 29.87], [-4.04, 4.66, 6.59], [-6.05, -1.16, 7.85], [-6.05, 3.5, 9.57], [-4.04, 4.66, 11.39], [-6.05, -1.16, 12.57], [-6.05, -1.16, 15.35], [-4.04, 4.66, 16.52], [-6.05, 3.49, 18.31], [-6.05, -1.16, 20.1], [-4.04, 4.66, 21.28], [-4.04, 4.66, 24.06], [-6.05, -1.16, 25.24], [-6.07, 3.51, 27.06], [-4.11, 4.7, 28.82], [-6.09, -1.11, 30.23], [-8.07, -2.33, 6.59], [-10.09, -1.16, 7.85], [-10.09, -3.49, 9.57], [-8.07, -2.33, 11.39], [0.0, 2.33, 12.57], [0.0, 2.33, 15.35], [-8.07, -2.33, 16.52], [0.0, 0.0, 18.31], [0.0, 2.33, 20.1], [-8.07, -2.33, 21.28], [-8.07, -2.33, 24.06], [0.0, 2.33, 25.24], [-10.06, 3.49, 27.03], [-8.08, -2.27, 28.87], [-0.09, 2.32, 30.09], [-0.0, 4.66, 6.59], [-2.02, 5.83, 7.85], [-2.02, 3.5, 9.57], [0.0, 4.66, 11.39], [-2.02, 5.82, 12.57], [-2.02, 5.82, 15.35], [0.0, 4.66, 16.52], [-2.02, 3.49, 18.31], [-2.02, 5.82, 20.1], [0.0, 4.66, 21.28], [0.0, 4.66, 24.06], [-2.02, 5.82, 25.24], [-2.04, 3.51, 27.04], [-0.05, 4.65, 28.82], [-2.04, 5.85, 30.05], [-6.88, 4.11, 43.81], [-5.45, -1.13, 43.65], [-2.9, 5.86, 43.02], [-4.39, 4.11, 42.66], [-6.2, -1.13, 41.49], [-7.74, 4.11, 41.1], [-5.2, 4.11, 40.41], [-3.62, -1.13, 39.92], [-6.89, 4.11, 38.91], [-5.31, -1.14, 38.41], [-2.79, 5.86, 37.74], [-4.37, 4.11, 37.25], [-6.15, -1.13, 36.24], [-7.72, 4.14, 35.73], [-5.19, 4.12, 35.04], [-3.69, -1.1, 34.58], [-6.82, 4.15, 33.51], [-5.39, -0.88, 32.83], [-2.83, 5.81, 32.45], [-4.39, 4.16, 32.6], [-1.84, 4.11, 43.81], [-0.41, 5.86, 43.65], [-7.94, 2.36, 43.02], [-9.43, 0.62, 42.66], [-1.16, 5.86, 41.49], [-2.7, 4.11, 41.1], [-0.15, 4.11, 40.41], [-8.67, 2.36, 39.92], [-1.84, 4.11, 38.91], [-0.27, 5.85, 38.41], [-7.83, 2.36, 37.74], [-9.41, 0.61, 37.25], [-1.11, 5.86, 36.22], [-2.69, 4.1, 35.77], [-0.17, 4.09, 35.08], [-8.72, 2.36, 34.62], [-1.9, 4.12, 33.61], [-0.32, 5.7, 33.06], [-7.91, 2.52, 32.45], [-9.03, 0.71, 31.98], [-6.88, 0.61, 43.81], [-5.45, 2.36, 43.65], [-2.9, 2.36, 43.02], [-4.39, 0.62, 42.66], [-6.2, 2.36, 41.49], [-7.74, 0.62, 41.1], [-5.2, 0.61, 40.41], [-3.62, 2.36, 39.92], [-6.89, 0.61, 38.91], [-5.31, 2.36, 38.41], [-2.79, 2.36, 37.74], [-4.37, 0.61, 37.25], [-6.16, 2.36, 36.22], [-7.73, 0.6, 35.72], [-5.23, 0.6, 35.06], [-3.65, 2.34, 34.59], [-6.99, 0.65, 33.51], [-5.37, 2.23, 33.09], [-2.88, 2.52, 32.37], [-4.0, 0.66, 32.01], [-1.84, 0.61, 43.81], [-0.41, 2.36, 43.65], [-7.94, -1.13, 43.02], [-9.43, -2.88, 42.66], [-1.16, 2.36, 41.49], [-2.7, 0.62, 41.1], [-0.15, 0.61, 40.41], [-8.67, -1.13, 39.92], [-1.84, 0.61, 38.91], [-0.27, 2.36, 38.41], [-7.83, -1.13, 37.74], [-9.41, -2.88, 37.25], [-1.11, 2.36, 36.24], [-2.66, 0.62, 35.7], [-0.17, 0.63, 34.99], [-8.75, -1.11, 34.55], [-1.83, 0.67, 33.39], [-0.32, 2.61, 32.78], [-7.88, -1.19, 32.4], [-9.46, -2.86, 32.58]], "relaxed_positions_A": [[-6.05, 1.16, 6.59], [-8.07, 2.33, 7.85], [-8.07, 0.0, 9.57], [-6.05, 1.16, 11.39], [-8.07, 2.33, 12.57], [-8.07, 2.33, 15.35], [-6.05, 1.16, 16.52], [-8.07, 0.0, 18.31], [-8.07, 2.33, 20.1], [-6.05, 1.16, 21.28], [-6.05, 1.16, 24.06], [-8.07, 2.33, 25.24], [-8.07, -0.0, 27.03], [-6.0, 1.12, 28.77], [-7.94, 2.37, 29.91], [-2.02, 1.16, 6.59], [-4.03, 2.33, 7.85], [-4.03, 0.0, 9.57], [-2.02, 1.16, 11.39], [-4.04, 2.33, 12.57], [-4.04, 2.33, 15.35], [-2.02, 1.16, 16.52], [-4.04, 0.0, 18.31], [-4.04, 2.33, 20.1], [-2.02, 1.16, 21.28], [-2.02, 1.16, 24.06], [-4.04, 2.33, 25.24], [-4.03, -0.03, 26.99], [-1.95, 1.12, 28.66], [-3.93, 2.34, 29.83], [-4.04, 4.66, 6.59], [-6.05, -1.16, 7.85], [-6.05, 3.5, 9.57], [-4.04, 4.66, 11.39], [-6.05, -1.16, 12.57], [-6.05, -1.16, 15.35], [-4.04, 4.66, 16.52], [-6.05, 3.49, 18.31], [-6.05, -1.16, 20.1], [-4.04, 4.66, 21.28], [-4.04, 4.66, 24.06], [-6.05, -1.16, 25.24], [-6.06, 3.51, 27.03], [-4.11, 4.69, 28.85], [-6.12, -1.1, 30.22], [-8.07, -2.33, 6.59], [-10.09, -1.16, 7.85], [-10.09, -3.49, 9.57], [-8.07, -2.33, 11.39], [0.0, 2.33, 12.57], [0.0, 2.33, 15.35], [-8.07, -2.33, 16.52], [0.0, 0.0, 18.31], [0.0, 2.33, 20.1], [-8.07, -2.33, 21.28], [-8.07, -2.33, 24.06], [0.0, 2.33, 25.24], [-10.05, 3.48, 27.0], [-8.09, -2.28, 28.88], [-0.13, 2.31, 30.05], [-0.0, 4.66, 6.59], [-2.02, 5.83, 7.85], [-2.02, 3.5, 9.57], [0.0, 4.66, 11.39], [-2.02, 5.82, 12.57], [-2.02, 5.82, 15.35], [0.0, 4.66, 16.52], [-2.02, 3.49, 18.31], [-2.02, 5.82, 20.1], [0.0, 4.66, 21.28], [0.0, 4.66, 24.06], [-2.02, 5.82, 25.24], [-2.02, 3.51, 27.02], [-0.01, 4.66, 28.84], [-2.02, 5.86, 30.07], [-6.9, 4.12, 43.88], [-5.47, -1.13, 43.72], [-2.92, 5.86, 43.09], [-4.4, 4.12, 42.73], [-6.22, -1.13, 41.57], [-7.76, 4.12, 41.17], [-5.22, 4.11, 40.48], [-3.64, -1.13, 40.0], [-6.91, 4.11, 38.98], [-5.33, -1.13, 38.49], [-2.81, 5.86, 37.81], [-4.39, 4.11, 37.32], [-6.17, -1.13, 36.28], [-7.76, 4.13, 35.76], [-5.2, 4.1, 35.12], [-3.73, -1.1, 34.59], [-6.81, 4.18, 33.56], [-5.39, -0.79, 32.78], [-2.83, 5.81, 32.48], [-4.46, 4.19, 32.64], [-1.86, 4.12, 43.88], [-0.43, 5.86, 43.72], [-7.96, 2.37, 43.09], [-9.45, 0.62, 42.73], [-1.18, 5.86, 41.57], [-2.72, 4.12, 41.17], [-0.17, 4.11, 40.48], [-8.69, 2.37, 40.0], [-1.86, 4.11, 38.98], [-0.28, 5.86, 38.49], [-7.85, 2.37, 37.81], [-9.43, 0.62, 37.32], [-1.14, 5.86, 36.28], [-2.72, 4.11, 35.8], [-0.19, 4.1, 35.14], [-8.75, 2.35, 34.63], [-1.89, 4.13, 33.65], [-0.31, 5.66, 33.02], [-7.92, 2.56, 32.48], [-8.99, 0.75, 31.9], [-6.9, 0.62, 43.88], [-5.47, 2.37, 43.72], [-2.92, 2.37, 43.09], [-4.4, 0.62, 42.73], [-6.22, 2.37, 41.57], [-7.76, 0.62, 41.17], [-5.22, 0.62, 40.48], [-3.64, 2.37, 40.0], [-6.91, 0.62, 38.98], [-5.33, 2.36, 38.49], [-2.81, 2.37, 37.81], [-4.39, 0.62, 37.32], [-6.18, 2.36, 36.28], [-7.76, 0.61, 35.78], [-5.25, 0.61, 35.11], [-3.69, 2.35, 34.6], [-7.01, 0.67, 33.56], [-5.36, 2.18, 33.03], [-2.9, 2.56, 32.4], [-3.95, 0.67, 31.93], [-1.86, 0.62, 43.88], [-0.43, 2.37, 43.72], [-7.96, -1.13, 43.09], [-9.45, -2.87, 42.73], [-1.18, 2.37, 41.57], [-2.72, 0.62, 41.17], [-0.17, 0.62, 40.48], [-8.69, -1.13, 40.0], [-1.86, 0.62, 38.98], [-0.28, 2.36, 38.49], [-7.85, -1.13, 37.81], [-9.43, -2.88, 37.32], [-1.12, 2.35, 36.28], [-2.7, 0.63, 35.74], [-0.19, 0.61, 35.05], [-8.8, -1.11, 34.56], [-1.84, 0.7, 33.42], [-0.34, 2.69, 32.67], [-7.88, -1.18, 32.44], [-9.52, -2.83, 32.61]], "largest_force_eV_per_A": 0.037}, "notes_on_the_results": {"warnings": ["Alone, the slab of CaIn₂P₂ has states deep in its gap, as a face that isn't fully reconstructed does. Its bare levels, the dipole and the work may therefore be far from a real surface's, and so may the line-up where the crystals hardly bond.", "The Fermi level has reached r²SCAN's own valence band, whose carriers hold it back, so the barriers are less sure. The edges are read just behind the relaxed atoms.", "A negative barrier's size isn't reliable, since the edges were corrected after the charge had settled, and the k-mesh misses the band's extremum. It means that there is little or no barrier, and that the other is about the gap."]}, "run_times": ["structure search with the learned potential PET-MAD and D3 (155 atoms): 248 s on 16 vCPUs (AMD EPYC).", "r²SCAN+rVV10 potentials and edges of a bulk crystal in our DFT code (10 atoms): 14 s on 16 vCPUs (Intel Xeon).", "HSE06 band edges of a bulk crystal in our DFT code (10 atoms): 13 s on 16 vCPUs (Intel Xeon).", "r²SCAN+rVV10 relaxation of a slab in our DFT code, 3 runs (75 to 155 atoms): 106 to 795 s each on 16 vCPUs (Intel Xeon).", "r²SCAN+rVV10 single point of a slab in our DFT code (155 atoms): 363 s on 60 vCPUs (AMD EPYC).", "r²SCAN+rVV10 single point of a slab in our DFT code, 2 runs (75 to 80 atoms): 111 to 515 s each on 16 vCPUs (Intel Xeon)."]}